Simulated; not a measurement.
{"material": "P6₃/mmc MoSe₂(0001) on Fm-3m SrF₂(110)", "family": "junctions of semiconductors and insulators", "design": {"substrate": "SrF2", "film": "MoSe2", "fit": 1}, "method": "One abrupt interface between two stoichiometric slabs in vacuum, at 0 K, with the film strained to the substrate. Indices are on the axes of each space group's standard setting. Each crystal was relaxed beforehand in r²SCAN+rVV10 in VASP. The learned potential PET-MAD ranked its faces and endings, and with D3 chose the arrangement, and but for magnetic metals and some other magnets set the film's thinning and inner displacements and each slab's far face, which DFT holds as they are. r²SCAN+rVV10 in our DFT code (PAW, 480 eV, dipole correction) relaxed up to 6 Å on each side of the interface, and the same atoms of each slab alone, for up to three pairs of endings. The values are those of the pair with the highest work of separation less the cost of its two cuts, which is the potential's less what the bare slabs gain in DFT. Band edges are those of the unstrained bulk crystals in HSE06, plus any spin–orbit shift from r²SCAN in VASP, lined up by the atoms' potentials in each slab's middle, and followed to the interface along any field there.", "check_against_measurements": {"summary": "The valence offsets were compared with published measurements on 103 pairs, whatever face was measured, and the conduction offsets on 40, many of them derived from measured gaps. They were 0.91 and 0.93 eV off (root mean square). Half of the valence offsets were within 0.38 eV, but 19 missed by over 1 eV, and the worst by 3.9 eV. Sorted afterwards, those with a face that is said to be made neutral by a partly filled plane, or with a warning of a field, did no better than predicting no change, and those with a gap of over 6 eV were about 1.2 eV off. The work and the dipole are unchecked. About a fifth of the library was added after this comparison: most of its magnets, ordered alloys and semimetals, every crystal of over 24 atoms, and those with Pr, Nd or a noble gas.", "properties": {"valence offset": {"bar": "missed, with a mean error in a change of 0.92 eV, against a bar of 0.35 and 1.76 for predicting no change", "least_change_taken_as_resolved": "0.95 eV"}, "conduction offset": {"bar": "missed, with a mean error in a change of 0.70 eV, against a bar of 0.35 and 1.42 for predicting no change", "least_change_taken_as_resolved": "0.95 eV"}}}, "known_limit": "Our DFT code often warns that a k-mesh, which is shifted off Γ, lacks the crystal's symmetry. For 107 bulk crystals with that warning, the HSE06 gaps were within 0.1 eV of VASP's. Its effect on the slabs is untested.", "warnings": ["Nothing tests how far the two crystals would react in time, or whether this interface could be grown. Other faces, endings or oxygen contents can give very different values."], "substrate": {"formula": "SrF2", "space_group": "Fm-3m", "lattice_lengths_A": [5.774, 5.774, 5.774], "face": "(110)", "cells_in_the_ending": 1, "outer_planes_before_relaxing": "SrF₂, SrF₂ at 2.0 Å", "on_the_relaxed_bare_face": "each element's outermost atom lies at a depth of 0.0 Å for F and 0.1 Å for Sr", "hse06_gap_eV": 9.07, "r2scan_rvv10_gap_without_spin_orbit_coupling_eV": 7.5, "spin_orbit_coupling_included": true, "bare_ionisation_energy_eV": 8.57, "bare_electron_affinity_eV": -0.5}, "film": {"formula": "MoSe2", "space_group": "P6_3/mmc", "lattice_lengths_A": [3.31, 3.31, 13.126], "face": "(0001)", "cells_in_the_ending": 1, "outer_planes_before_relaxing": "Se, Mo at 1.7 Å", "on_the_relaxed_bare_face": "each element's outermost atom lies at a depth of 0.0 Å for Se and 1.7 Å for Mo", "note": "The lattice lengths are the unstrained crystal's, and the bare levels the strained film's.", "hse06_gap_eV": 1.4, "r2scan_rvv10_gap_without_spin_orbit_coupling_eV": 1.0, "spin_orbit_coupling_included": true, "bare_ionisation_energy_eV": 5.38, "bare_electron_affinity_eV": 3.98}, "fit": "10 cells of MoSe₂(0001) on 4 of SrF₂(110), with [1-100] along [001], in 94.3 Å² and 228 atoms; the film is strained by +0.7% and −1.3% in the plane and +0.5% along its normal", "values": {"valence_offset_eV": 3.31, "conduction_offset_eV": -4.36, "work_of_separation_J_per_m2": 0.29, "shortest_distance_across_A": 3.27, "interface_dipole_eV": 0.12, "alignment": "straddling (type I), with the lower conduction edge in MoSe₂ and the higher valence edge in MoSe₂"}, "standard_errors": {}, "definitions": {"valence_offset_eV": "The film's valence edge less the substrate's.", "conduction_offset_eV": "The film's conduction edge less the substrate's.", "work_of_separation_J_per_m2": "The energy to part the interface into two relaxed slabs, with the film still strained.", "shortest_distance_across_A": "The shortest distance between an atom of the substrate and one of the film.", "interface_dipole_eV": "How far joining raises the film's levels against the substrate's, from where a common vacuum level puts them."}, "search": ["the learned potential PET-MAD, with D3's dispersion, relaxed 32 placings, and has a work of separation of 0.37 J/m² for this one", "SrF₂ ends, before relaxing and in one cell of its face, in SrF₂, SrF₂ at 2.0 Å", "MoSe₂ ends, before relaxing and in one cell of its face, in Se, Mo at 1.7 Å"], "other_endings": [], "bonding": "shortest distance across 3.27 Å (Se–Sr, the film's atom first); contacts within 1.17 times their covalent radii and 0.7 Å of both atoms' shortest: Se–Sr 5.3 per nm² at 3.27–3.58 Å", "structure": {"cell_A": [[0.0, 5.774, 0.0], [-16.331, 0.0, 0.0], [0.0, 0.0, 56.0]], "symbols": "Sr F F Sr F F Sr F F Sr F F Sr F F Sr F F Sr F F Sr F F Sr F F Sr F F Sr F F Sr F F Sr F F Sr F F Sr F F Sr F F Sr F F Sr F F Sr F F Sr F F Sr F F Sr F F Sr F F Sr F F Sr F F Sr F F Sr F F Sr F F Sr F F Sr F F Sr F F Sr F F Sr F F Sr F F Sr F F Sr F F Se Mo Se Se Mo Se Se Mo Se Se Mo Se Se Mo Se Se Mo Se Se Mo Se Se Mo Se Se Mo Se Se Mo Se Se Mo Se Se Mo Se Se Mo Se Se Mo Se Se Mo Se Se Mo Se Se Mo Se Se Mo Se Se Mo Se Se Mo Se Se Mo Se Se Mo Se Se Mo Se Se Mo Se Se Mo Se Se Mo Se Se Mo Se Se Mo Se Se Mo Se Se Mo Se Se Mo Se Se Mo Se Se Mo Se Se Mo Se Se Mo Se Se Mo Se Se Mo Se Se Mo Se Se Mo Se Se Mo Se", "substrate_atoms": 108, "positions_from_the_learned_potential_A": [[-12.25, 5.77, 6.91], [-10.21, 1.35, 6.78], [-10.21, 4.42, 6.77], [-10.21, 2.89, 8.73], [-12.25, 4.33, 8.82], [-12.25, 1.45, 8.82], [-12.25, 0.0, 10.86], [-10.21, 1.45, 10.82], [-10.21, 4.33, 10.82], [-10.21, 2.89, 12.88], [-12.25, 4.33, 12.88], [-12.25, 1.44, 12.88], [-12.25, 0.0, 14.92], [-10.21, 1.44, 14.92], [-10.21, 4.33, 14.92], [-10.21, 2.89, 16.96], [-12.25, 4.33, 16.96], [-12.25, 1.44, 16.96], [-12.25, 5.77, 19.0], [-10.21, 1.45, 19.01], [-10.21, 4.33, 19.01], [-10.21, 2.88, 21.12], [-12.25, 4.33, 21.03], [-12.25, 1.44, 21.03], [-12.25, 5.77, 22.97], [-10.2, 1.37, 23.06], [-10.21, 4.4, 23.07], [-8.17, 5.77, 6.91], [-6.12, 1.35, 6.78], [-6.12, 4.42, 6.77], [-6.13, 2.89, 8.73], [-8.16, 4.33, 8.82], [-8.16, 1.45, 8.82], [-8.17, 0.0, 10.86], [-6.12, 1.45, 10.82], [-6.12, 4.33, 10.82], [-6.12, 2.89, 12.88], [-8.17, 4.33, 12.88], [-8.17, 1.44, 12.88], [-8.17, 0.0, 14.92], [-6.12, 1.44, 14.92], [-6.12, 4.33, 14.92], [-6.12, 2.89, 16.96], [-8.17, 4.33, 16.96], [-8.17, 1.44, 16.96], [-8.17, 5.77, 18.99], [-6.12, 1.44, 19.0], [-6.12, 4.33, 19.0], [-6.13, 2.88, 21.11], [-8.17, 4.32, 21.02], [-8.17, 1.44, 21.02], [-8.17, 5.77, 22.94], [-6.12, 1.36, 23.06], [-6.12, 4.4, 23.05], [-4.08, 5.77, 6.91], [-2.04, 1.35, 6.78], [-2.04, 4.42, 6.77], [-2.04, 2.89, 8.73], [-4.08, 4.33, 8.82], [-4.08, 1.45, 8.82], [-4.08, 0.0, 10.86], [-2.04, 1.45, 10.82], [-2.04, 4.33, 10.82], [-2.04, 2.89, 12.88], [-4.08, 4.33, 12.88], [-4.08, 1.44, 12.88], [-4.08, 0.0, 14.92], [-2.04, 1.44, 14.92], [-2.04, 4.33, 14.92], [-2.04, 2.89, 16.96], [-4.08, 4.33, 16.96], [-4.08, 1.44, 16.96], [-4.08, 5.77, 18.98], [-2.04, 1.44, 19.0], [-2.04, 4.33, 19.0], [-2.04, 2.88, 21.11], [-4.08, 4.31, 21.0], [-4.08, 1.44, 21.01], [-4.08, 5.76, 22.92], [-2.05, 1.36, 23.06], [-2.04, 4.4, 23.05], [-0.0, 5.77, 6.91], [-14.29, 1.35, 6.78], [-14.29, 4.42, 6.77], [-14.29, 2.89, 8.73], [-16.33, 4.33, 8.82], [-16.33, 1.45, 8.82], [-0.0, 0.0, 10.86], [-14.29, 1.45, 10.82], [-14.29, 4.33, 10.82], [-14.29, 2.89, 12.88], [0.0, 4.33, 12.88], [0.0, 1.44, 12.88], [0.0, 0.0, 14.92], [-14.29, 1.44, 14.92], [-14.29, 4.33, 14.92], [-14.29, 2.89, 16.96], [0.0, 4.33, 16.96], [0.0, 1.44, 16.96], [-16.33, 5.77, 18.99], [-14.29, 1.45, 19.0], [-14.29, 4.33, 19.01], [-14.29, 2.88, 21.12], [-16.33, 4.32, 21.02], [-16.33, 1.44, 21.02], [-16.33, 5.77, 22.94], [-14.29, 1.37, 23.06], [-14.28, 4.4, 23.07], [-12.26, 4.93, 49.23], [-10.63, 0.13, 47.57], [-12.26, 4.93, 45.92], [-10.63, 0.14, 42.64], [-12.26, 4.95, 40.97], [-10.63, 0.14, 39.31], [-12.26, 4.95, 36.04], [-10.63, 0.14, 34.38], [-12.26, 4.95, 32.72], [-10.64, 0.17, 29.46], [-12.26, 4.96, 27.81], [-10.62, 0.17, 26.16], [-15.52, 4.93, 49.23], [-13.89, 0.13, 47.57], [-15.53, 4.93, 45.92], [-13.89, 0.14, 42.64], [-15.53, 4.95, 40.97], [-13.9, 0.14, 39.31], [-15.53, 4.95, 36.04], [-13.89, 0.14, 34.38], [-15.53, 4.95, 32.72], [-13.89, 0.17, 29.46], [-15.52, 4.96, 27.82], [-13.9, 0.16, 26.16], [-13.89, 2.05, 49.23], [-12.26, 3.02, 47.57], [-13.89, 2.05, 45.92], [-12.26, 3.03, 42.64], [-13.9, 2.06, 40.97], [-12.26, 3.03, 39.31], [-13.89, 2.06, 36.04], [-12.26, 3.03, 34.38], [-13.89, 2.06, 32.72], [-12.26, 3.05, 29.46], [-13.89, 2.09, 27.8], [-12.26, 3.05, 26.13], [-2.46, 4.93, 49.23], [-0.83, 0.13, 47.57], [-2.46, 4.93, 45.92], [-0.83, 0.14, 42.64], [-2.46, 4.95, 40.97], [-0.83, 0.14, 39.31], [-2.46, 4.95, 36.04], [-0.83, 0.14, 34.38], [-2.46, 4.95, 32.72], [-0.82, 0.16, 29.48], [-2.46, 4.95, 27.84], [-0.84, 0.16, 26.19], [-0.83, 2.05, 49.23], [-15.53, 3.02, 47.57], [-0.83, 2.05, 45.92], [-15.53, 3.03, 42.64], [-0.83, 2.06, 40.97], [-15.53, 3.03, 39.31], [-0.83, 2.06, 36.04], [-15.53, 3.03, 34.38], [-0.83, 2.06, 32.72], [-15.52, 3.05, 29.47], [-0.83, 2.09, 27.83], [-15.54, 3.05, 26.15], [-5.72, 4.93, 49.23], [-4.09, 0.13, 47.57], [-5.73, 4.93, 45.92], [-4.1, 0.14, 42.64], [-5.73, 4.95, 40.97], [-4.1, 0.14, 39.31], [-5.73, 4.95, 36.04], [-4.1, 0.14, 34.38], [-5.73, 4.95, 32.72], [-4.09, 0.16, 29.49], [-5.72, 4.95, 27.84], [-4.1, 0.16, 26.2], [-4.09, 2.05, 49.23], [-2.46, 3.02, 47.57], [-4.09, 2.05, 45.92], [-2.46, 3.03, 42.64], [-4.1, 2.06, 40.97], [-2.46, 3.03, 39.31], [-4.09, 2.06, 36.04], [-2.46, 3.03, 34.38], [-4.1, 2.06, 32.72], [-2.46, 3.05, 29.5], [-4.09, 2.09, 27.85], [-2.47, 3.05, 26.17], [-8.99, 4.93, 49.23], [-7.36, 0.13, 47.57], [-8.99, 4.93, 45.92], [-7.36, 0.14, 42.64], [-9.0, 4.95, 40.97], [-7.36, 0.14, 39.31], [-8.99, 4.95, 36.04], [-7.36, 0.14, 34.38], [-8.99, 4.95, 32.72], [-7.37, 0.16, 29.48], [-9.0, 4.96, 27.82], [-7.35, 0.16, 26.19], [-7.36, 2.05, 49.23], [-5.73, 3.02, 47.57], [-7.36, 2.05, 45.92], [-5.73, 3.03, 42.64], [-7.36, 2.06, 40.97], [-5.73, 3.03, 39.31], [-7.36, 2.06, 36.04], [-5.73, 3.03, 34.38], [-7.36, 2.06, 32.72], [-5.73, 3.05, 29.5], [-7.36, 2.09, 27.83], [-5.72, 3.05, 26.17], [-10.62, 2.05, 49.23], [-8.99, 3.02, 47.57], [-10.63, 2.05, 45.92], [-9.0, 3.03, 42.64], [-10.63, 2.06, 40.97], [-9.0, 3.03, 39.31], [-10.63, 2.06, 36.04], [-8.99, 3.03, 34.38], [-10.63, 2.06, 32.72], [-9.01, 3.05, 29.47], [-10.63, 2.09, 27.8], [-8.98, 3.05, 26.15]], "relaxed_positions_A": [[-12.25, 5.77, 6.91], [-10.21, 1.35, 6.78], [-10.21, 4.42, 6.77], [-10.21, 2.89, 8.73], [-12.25, 4.33, 8.82], [-12.25, 1.45, 8.82], [-12.25, 0.0, 10.86], [-10.21, 1.45, 10.82], [-10.21, 4.33, 10.82], [-10.21, 2.89, 12.88], [-12.25, 4.33, 12.88], [-12.25, 1.44, 12.88], [-12.25, 0.0, 14.92], [-10.21, 1.44, 14.92], [-10.21, 4.33, 14.92], [-10.21, 2.89, 16.96], [-12.25, 4.33, 16.96], [-12.25, 1.44, 16.96], [-12.25, 5.78, 18.98], [-10.21, 1.45, 19.01], [-10.21, 4.33, 19.01], [-10.21, 2.89, 21.11], [-12.25, 4.34, 21.03], [-12.25, 1.44, 21.03], [-12.25, 5.78, 22.96], [-10.2, 1.38, 23.06], [-10.21, 4.41, 23.07], [-8.17, 5.77, 6.91], [-6.12, 1.35, 6.78], [-6.12, 4.42, 6.77], [-6.13, 2.89, 8.73], [-8.16, 4.33, 8.82], [-8.16, 1.45, 8.82], [-8.17, 0.0, 10.86], [-6.12, 1.45, 10.82], [-6.12, 4.33, 10.82], [-6.12, 2.89, 12.88], [-8.17, 4.33, 12.88], [-8.17, 1.44, 12.88], [-8.17, 0.0, 14.92], [-6.12, 1.44, 14.92], [-6.12, 4.33, 14.92], [-6.12, 2.89, 16.96], [-8.17, 4.33, 16.96], [-8.17, 1.44, 16.96], [-8.17, 5.78, 18.98], [-6.13, 1.45, 19.0], [-6.13, 4.33, 19.0], [-6.13, 2.89, 21.1], [-8.17, 4.33, 21.01], [-8.17, 1.45, 21.01], [-8.17, 5.78, 22.93], [-6.12, 1.38, 23.06], [-6.12, 4.41, 23.05], [-4.08, 5.77, 6.91], [-2.04, 1.35, 6.78], [-2.04, 4.42, 6.77], [-2.04, 2.89, 8.73], [-4.08, 4.33, 8.82], [-4.08, 1.45, 8.82], [-4.08, 0.0, 10.86], [-2.04, 1.45, 10.82], [-2.04, 4.33, 10.82], [-2.04, 2.89, 12.88], [-4.08, 4.33, 12.88], [-4.08, 1.44, 12.88], [-4.08, 0.0, 14.92], [-2.04, 1.44, 14.92], [-2.04, 4.33, 14.92], [-2.04, 2.89, 16.96], [-4.08, 4.33, 16.96], [-4.08, 1.44, 16.96], [-4.08, 5.77, 18.97], [-2.04, 1.45, 19.0], [-2.04, 4.33, 19.0], [-2.04, 2.89, 21.1], [-4.08, 4.32, 21.0], [-4.08, 1.46, 21.0], [-4.08, 5.78, 22.9], [-2.04, 1.38, 23.06], [-2.04, 4.41, 23.06], [-0.0, 5.77, 6.91], [-14.29, 1.35, 6.78], [-14.29, 4.42, 6.77], [-14.29, 2.89, 8.73], [-16.33, 4.33, 8.82], [-16.33, 1.45, 8.82], [-0.0, 0.0, 10.86], [-14.29, 1.45, 10.82], [-14.29, 4.33, 10.82], [-14.29, 2.89, 12.88], [0.0, 4.33, 12.88], [0.0, 1.44, 12.88], [0.0, 0.0, 14.92], [-14.29, 1.44, 14.92], [-14.29, 4.33, 14.92], [-14.29, 2.89, 16.96], [0.0, 4.33, 16.96], [0.0, 1.44, 16.96], [-16.33, 5.78, 18.98], [-14.29, 1.45, 19.01], [-14.29, 4.33, 19.01], [-14.29, 2.89, 21.11], [-16.33, 4.33, 21.01], [-16.33, 1.45, 21.01], [-16.33, 5.78, 22.93], [-14.29, 1.38, 23.06], [-14.29, 4.41, 23.07], [-12.26, 4.93, 49.2], [-10.63, 0.12, 47.54], [-12.26, 4.93, 45.89], [-10.63, 0.14, 42.6], [-12.26, 4.94, 40.94], [-10.63, 0.14, 39.28], [-12.26, 4.94, 36.01], [-10.63, 0.14, 34.35], [-12.26, 4.94, 32.69], [-10.63, 0.16, 29.44], [-12.26, 4.95, 27.78], [-10.62, 0.16, 26.13], [-15.52, 4.93, 49.2], [-13.89, 0.12, 47.54], [-15.53, 4.93, 45.89], [-13.9, 0.14, 42.6], [-15.53, 4.94, 40.94], [-13.9, 0.14, 39.28], [-15.53, 4.94, 36.01], [-13.89, 0.14, 34.35], [-15.53, 4.94, 32.69], [-13.89, 0.16, 29.44], [-15.52, 4.95, 27.79], [-13.89, 0.16, 26.13], [-13.89, 2.04, 49.2], [-12.26, 3.01, 47.54], [-13.89, 2.04, 45.89], [-12.26, 3.03, 42.6], [-13.9, 2.06, 40.94], [-12.26, 3.03, 39.28], [-13.89, 2.06, 36.01], [-12.26, 3.03, 34.35], [-13.89, 2.06, 32.69], [-12.26, 3.04, 29.44], [-13.89, 2.08, 27.78], [-12.26, 3.04, 26.11], [-2.46, 4.93, 49.2], [-0.83, 0.12, 47.54], [-2.46, 4.93, 45.89], [-0.83, 0.14, 42.6], [-2.46, 4.94, 40.94], [-0.83, 0.14, 39.28], [-2.46, 4.94, 36.01], [-0.83, 0.14, 34.35], [-2.46, 4.94, 32.69], [-0.82, 0.15, 29.45], [-2.46, 4.95, 27.8], [-0.83, 0.16, 26.16], [-0.83, 2.04, 49.2], [-15.53, 3.01, 47.54], [-0.83, 2.04, 45.89], [-15.53, 3.03, 42.6], [-0.83, 2.06, 40.94], [-15.53, 3.03, 39.28], [-0.83, 2.06, 36.01], [-15.53, 3.03, 34.35], [-0.83, 2.06, 32.69], [-15.52, 3.04, 29.45], [-0.83, 2.08, 27.79], [-15.53, 3.04, 26.11], [-5.73, 4.93, 49.2], [-4.09, 0.12, 47.54], [-5.73, 4.93, 45.89], [-4.1, 0.14, 42.6], [-5.73, 4.94, 40.94], [-4.1, 0.14, 39.28], [-5.73, 4.94, 36.01], [-4.1, 0.14, 34.35], [-5.73, 4.94, 32.69], [-4.09, 0.15, 29.46], [-5.73, 4.95, 27.8], [-4.09, 0.16, 26.17], [-4.09, 2.04, 49.2], [-2.46, 3.01, 47.54], [-4.09, 2.04, 45.89], [-2.46, 3.03, 42.6], [-4.1, 2.06, 40.94], [-2.46, 3.03, 39.28], [-4.1, 2.06, 36.01], [-2.46, 3.03, 34.35], [-4.1, 2.06, 32.69], [-2.45, 3.04, 29.47], [-4.09, 2.09, 27.81], [-2.46, 3.04, 26.13], [-8.99, 4.93, 49.2], [-7.36, 0.12, 47.54], [-8.99, 4.93, 45.89], [-7.36, 0.14, 42.6], [-9.0, 4.94, 40.94], [-7.36, 0.14, 39.28], [-8.99, 4.94, 36.01], [-7.36, 0.14, 34.35], [-8.99, 4.94, 32.69], [-7.37, 0.15, 29.45], [-9.0, 4.95, 27.79], [-7.35, 0.16, 26.16], [-7.36, 2.04, 49.2], [-5.73, 3.01, 47.54], [-7.36, 2.04, 45.89], [-5.73, 3.03, 42.6], [-7.36, 2.06, 40.94], [-5.73, 3.03, 39.28], [-7.36, 2.06, 36.01], [-5.73, 3.03, 34.35], [-7.36, 2.06, 32.69], [-5.73, 3.04, 29.47], [-7.36, 2.08, 27.79], [-5.72, 3.04, 26.13], [-10.62, 2.04, 49.2], [-8.99, 3.01, 47.54], [-10.63, 2.04, 45.89], [-9.0, 3.03, 42.6], [-10.63, 2.06, 40.94], [-9.0, 3.03, 39.28], [-10.63, 2.06, 36.01], [-8.99, 3.03, 34.35], [-10.63, 2.06, 32.69], [-9.0, 3.04, 29.45], [-10.63, 2.08, 27.78], [-8.99, 3.04, 26.11]], "largest_force_eV_per_A": 0.064}, "run_times": ["structure search with the learned potential PET-MAD and D3 (228 atoms): 402 s on 16 vCPUs (AMD EPYC).", "r²SCAN+rVV10 potentials and edges of a bulk crystal in our DFT code, 2 runs (3 to 6 atoms): 5 to 8 s each on 16 vCPUs (AMD EPYC, Intel Xeon).", "HSE06 band edges of a bulk crystal in our DFT code, 2 runs (3 to 6 atoms): 9 s each on 16 vCPUs (AMD EPYC, Intel Xeon).", "r²SCAN+rVV10 relaxation of a slab in our DFT code, 3 runs (108 to 228 atoms): 77 to 2,083 s each on 16 vCPUs (AMD EPYC, Intel Xeon).", "r²SCAN+rVV10 single point of a slab in our DFT code, 3 runs (108 to 228 atoms): 83 to 553 s each on 16 vCPUs (AMD EPYC, Intel Xeon)."]}